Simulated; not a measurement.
{"material": "I-42d AgInTe₂(110) on P-1 Te₃SeO₈(001)", "family": "junctions of semiconductors and insulators", "design": {"substrate": "Te3SeO8", "film": "AgInTe2", "fit": 1}, "method": "One abrupt interface between two stoichiometric slabs in vacuum, at 0 K, with the film strained to the substrate. Indices are on the axes of each space group's standard setting. Each crystal was relaxed beforehand in r²SCAN+rVV10 in VASP. The learned potential PET-MAD ranked its faces and endings, and with D3 chose the arrangement, and but for magnetic metals and some other magnets set the film's thinning and inner displacements and each slab's far face, which DFT holds as they are. r²SCAN+rVV10 in our DFT code (PAW, 480 eV, dipole correction) relaxed up to 6 Å on each side of the interface, and the same atoms of each slab alone, for up to three pairs of endings. The values are those of the pair with the highest work of separation less the cost of its two cuts, which is the potential's less what the bare slabs gain in DFT. Band edges are those of the unstrained bulk crystals in HSE06, plus any spin–orbit shift from r²SCAN in VASP, lined up by the atoms' potentials in each slab's middle, and followed to the interface along any field there.", "check_against_measurements": {"summary": "The valence offsets were compared with published measurements on 103 pairs, whatever face was measured, and the conduction offsets on 40, many of them derived from measured gaps. They were 0.91 and 0.93 eV off (root mean square). Half of the valence offsets were within 0.38 eV, but 19 missed by over 1 eV, and the worst by 3.9 eV. Sorted afterwards, those with a face that is said to be made neutral by a partly filled plane, or with a warning of a field, did no better than predicting no change, and those with a gap of over 6 eV were about 1.2 eV off. The work and the dipole are unchecked. About a fifth of the library was added after this comparison: most of its magnets, ordered alloys and semimetals, every crystal of over 24 atoms, and those with Pr, Nd or a noble gas.", "properties": {"valence offset": {"bar": "missed, with a mean error in a change of 0.92 eV, against a bar of 0.35 and 1.76 for predicting no change", "least_change_taken_as_resolved": "0.95 eV"}, "conduction offset": {"bar": "missed, with a mean error in a change of 0.70 eV, against a bar of 0.35 and 1.42 for predicting no change", "least_change_taken_as_resolved": "0.95 eV"}}}, "known_limit": "Our DFT code often warns that a k-mesh, which is shifted off Γ, lacks the crystal's symmetry. For 107 bulk crystals with that warning, the HSE06 gaps were within 0.1 eV of VASP's. Its effect on the slabs is untested.", "warnings": ["Nothing tests how far the two crystals would react in time, or whether this interface could be grown. Other faces, endings or oxygen contents can give very different values."], "substrate": {"formula": "Te3SeO8", "space_group": "P-1", "lattice_lengths_A": [4.82, 6.884, 11.48], "face": "(001)", "cells_in_the_ending": 1, "outer_planes_before_relaxing": "SeO, O at 0.8 Å, TeO₂ at 1.5 Å, TeO₂ at 2.8 Å", "on_the_relaxed_bare_face": "each element's outermost atom lies at a depth of 0.0 Å for O, 0.2 Å for Se and 1.3 Å for Te", "hse06_gap_eV": 3.92, "r2scan_rvv10_gap_without_spin_orbit_coupling_eV": 3.23, "spin_orbit_coupling_included": true, "bare_ionisation_energy_eV": 6.85, "bare_electron_affinity_eV": 2.93}, "film": {"formula": "AgInTe2", "space_group": "I-42d", "lattice_lengths_A": [6.496, 6.496, 12.691], "face": "(110)", "cells_in_the_ending": 1, "outer_planes_before_relaxing": "AgInTe₂, AgInTe₂ at 2.3 Å", "on_the_relaxed_bare_face": "each element's outermost atom lies at a depth of 0.0 Å for Te, 1.0 Å for In and 1.1 Å for Ag", "note": "The lattice lengths are the unstrained crystal's, and the bare levels the strained film's.", "hse06_gap_eV": 0.8, "r2scan_rvv10_gap_without_spin_orbit_coupling_eV": 0.55, "spin_orbit_coupling_included": true, "bare_ionisation_energy_eV": 5.28, "bare_electron_affinity_eV": 4.48}, "fit": "2 cells of AgInTe₂(110) on 4 of Te₃SeO₈(001), with [1-10] along [100], in 124.6 Å² and 272 atoms; the film is strained by +5.0% and +1.8% in the plane and −2.7% along its normal", "values": {"valence_offset_eV": 2.48, "conduction_offset_eV": -0.64, "work_of_separation_J_per_m2": 0.31, "shortest_distance_across_A": 2.25, "interface_dipole_eV": 0.91, "alignment": "straddling (type I), with the lower conduction edge in AgInTe₂ and the higher valence edge in AgInTe₂"}, "standard_errors": {}, "definitions": {"valence_offset_eV": "The film's valence edge less the substrate's.", "conduction_offset_eV": "The film's conduction edge less the substrate's.", "work_of_separation_J_per_m2": "The energy to part the interface into two relaxed slabs, with the film still strained.", "shortest_distance_across_A": "The shortest distance between an atom of the substrate and one of the film.", "interface_dipole_eV": "How far joining raises the film's levels against the substrate's, from where a common vacuum level puts them."}, "search": ["the learned potential PET-MAD, with D3's dispersion, relaxed 32 placings, and has a work of separation of 0.33 J/m² for this one", "Te₃SeO₈ ends, before relaxing and in one cell of its face, in SeO, O at 0.8 Å, TeO₂ at 1.5 Å, TeO₂ at 2.8 Å", "AgInTe₂ ends, before relaxing and in one cell of its face, in AgInTe₂, AgInTe₂ at 2.3 Å"], "other_endings": [], "bonding": "shortest distance across 2.25 Å (In–O, the film's atom first); contacts within 1.17 times their covalent radii and 0.7 Å of both atoms' shortest: In–O 1.6 per nm² at 2.25–2.39 Å", "structure": {"cell_A": [[-9.64, 0.0, 0.0], [0.071, -12.923, 0.0], [0.0, 0.0, 57.6]], "symbols": "O Se O Te O O Te O O Te O O O O Te O O Te O O Te O Se O O Se O Te O O Te O O Te O O O O Te O O Te O O Te O Se O O Se O Te O O Te O O Te O O O O Te O O Te O O Te O Se O O Se O Te O O Te O O Te O O O O Te O O Te O O Te O Se O O Se O Te O O Te O O Te O O O O Te O O Te O O Te O Se O O Se O Te O O Te O O Te O O O O Te O O Te O O Te O Se O O Se O Te O O Te O O Te O O O O Te O O Te O O Te O Se O O Se O Te O O Te O O Te O O O O Te O O Te O O Te O Se O Te Ag In Te Te Ag In Te Te Ag In Te Te Ag In Te Te Ag In Te Te Ag In Te Te Ag In Te Te Ag In Te Te Ag In Te Te Ag In Te Te Ag In Te Te Ag In Te Te Ag In Te Te Ag In Te Te Ag In Te Te Ag In Te Te Ag In Te Te Ag In Te Te Ag In Te Te Ag In Te", "substrate_atoms": 192, "positions_from_the_learned_potential_A": [[-5.4, -5.48, 7.1], [-4.16, -4.33, 7.37], [-5.05, -2.97, 7.93], [-4.06, -0.38, 8.46], [-2.46, -1.42, 8.5], [-3.39, -4.89, 8.77], [-1.47, -2.7, 9.75], [-5.91, -5.66, 9.89], [-5.01, -1.3, 10.01], [-4.37, -5.46, 11.1], [-4.86, -3.61, 11.15], [-2.33, -1.75, 11.32], [-5.5, -5.98, 12.57], [-2.96, -4.15, 12.69], [-3.46, -2.32, 12.77], [-2.84, -6.44, 13.86], [-1.92, -2.11, 13.96], [-6.37, -5.07, 14.13], [-4.43, -2.9, 15.08], [-5.38, -6.37, 15.33], [-1.41, -0.93, 15.38], [-2.8, -4.83, 15.97], [-3.7, -3.46, 16.52], [-2.45, -2.3, 16.76], [-0.38, -0.71, 18.27], [-6.33, -6.02, 18.51], [-2.41, -4.64, 19.07], [-1.42, -2.08, 19.65], [-4.65, -3.1, 19.7], [-3.22, -0.11, 19.95], [-3.65, -4.4, 20.91], [-0.91, -0.91, 21.07], [-2.37, -3.03, 21.17], [-4.19, -0.69, 22.26], [-2.25, -5.32, 22.34], [-4.52, -3.5, 22.46], [-0.49, -1.26, 23.72], [-5.19, -5.88, 23.89], [-5.67, -4.01, 23.92], [-2.62, -1.72, 25.03], [-4.15, -3.82, 25.12], [-1.39, -0.26, 25.27], [-1.93, -4.68, 26.26], [-5.22, -1.64, 26.54], [-3.6, -2.65, 26.59], [-2.66, -12.91, 26.94], [-5.92, -5.2, 27.64], [-4.65, -4.1, 27.93], [-2.95, -11.94, 7.1], [-1.72, -10.79, 7.37], [-2.6, -9.43, 7.93], [-1.61, -6.84, 8.46], [-0.02, -7.88, 8.5], [-0.95, -11.35, 8.77], [-8.67, -9.16, 9.75], [-3.47, -12.12, 9.89], [-2.57, -7.76, 10.01], [-1.92, -11.92, 11.1], [-2.41, -10.07, 11.15], [-9.53, -8.21, 11.32], [-3.06, -12.44, 12.57], [-0.51, -10.61, 12.69], [-1.02, -8.78, 12.77], [-0.39, -12.91, 13.86], [-9.12, -8.57, 13.96], [-3.93, -11.53, 14.13], [-1.99, -9.36, 15.08], [-2.93, -12.83, 15.33], [-8.6, -7.39, 15.38], [-0.35, -11.29, 15.97], [-1.25, -9.92, 16.52], [-0.0, -8.76, 16.76], [-7.58, -7.17, 18.27], [-3.88, -12.48, 18.51], [0.04, -11.11, 19.07], [-8.62, -8.54, 19.65], [-2.2, -9.57, 19.7], [-0.77, -6.57, 19.95], [-1.21, -10.87, 20.91], [-8.1, -7.37, 21.07], [-9.56, -9.49, 21.17], [-1.74, -7.16, 22.26], [-9.44, -11.79, 22.34], [-2.08, -9.96, 22.46], [-7.69, -7.72, 23.71], [-2.74, -12.31, 23.92], [-3.19, -10.44, 23.95], [-0.2, -8.12, 25.01], [-1.63, -10.24, 25.14], [-8.55, -6.71, 25.25], [-8.87, -10.97, 26.45], [-2.7, -7.99, 26.52], [-1.1, -9.04, 26.57], [-0.07, -6.4, 27.1], [-3.4, -11.53, 27.66], [-2.05, -10.52, 27.93], [-0.58, -5.48, 7.1], [-8.98, -4.33, 7.37], [-0.23, -2.97, 7.93], [-8.88, -0.38, 8.46], [-7.28, -1.42, 8.5], [-8.21, -4.89, 8.77], [-6.29, -2.7, 9.75], [-1.09, -5.66, 9.89], [-0.19, -1.3, 10.01], [-9.19, -5.46, 11.1], [-0.04, -3.61, 11.15], [-7.15, -1.75, 11.32], [-0.68, -5.98, 12.57], [-7.78, -4.15, 12.69], [-8.28, -2.32, 12.77], [-7.66, -6.44, 13.86], [-6.74, -2.11, 13.96], [-1.55, -5.07, 14.13], [-9.25, -2.9, 15.08], [-0.56, -6.37, 15.33], [-6.23, -0.93, 15.38], [-7.62, -4.83, 15.97], [-8.52, -3.46, 16.52], [-7.27, -2.3, 16.76], [-5.2, -0.71, 18.27], [-1.51, -6.02, 18.51], [-7.23, -4.64, 19.07], [-6.24, -2.08, 19.65], [-9.47, -3.1, 19.7], [-8.04, -0.11, 19.95], [-8.47, -4.4, 20.91], [-5.73, -0.91, 21.07], [-7.19, -3.03, 21.17], [-9.01, -0.69, 22.26], [-7.07, -5.32, 22.34], [-9.34, -3.5, 22.46], [-5.34, -1.25, 23.73], [-0.35, -5.84, 23.88], [-0.87, -3.99, 23.9], [-7.46, -1.73, 25.06], [-9.05, -3.78, 25.21], [-6.14, -0.3, 25.32], [-6.69, -4.55, 26.29], [-0.39, -1.51, 26.58], [-8.45, -2.53, 26.56], [-7.46, -0.14, 27.1], [-1.33, -5.38, 27.68], [-0.44, -4.07, 28.34], [-7.77, -11.94, 7.1], [-6.54, -10.79, 7.37], [-7.42, -9.43, 7.93], [-6.43, -6.84, 8.46], [-4.84, -7.88, 8.5], [-5.77, -11.35, 8.77], [-3.85, -9.16, 9.75], [-8.29, -12.12, 9.89], [-7.39, -7.76, 10.01], [-6.74, -11.92, 11.1], [-7.23, -10.07, 11.15], [-4.71, -8.21, 11.32], [-7.88, -12.44, 12.57], [-5.33, -10.61, 12.69], [-5.84, -8.78, 12.77], [-5.21, -12.91, 13.86], [-4.3, -8.57, 13.96], [-8.75, -11.53, 14.13], [-6.81, -9.36, 15.08], [-7.75, -12.83, 15.33], [-3.78, -7.39, 15.38], [-5.17, -11.29, 15.97], [-6.07, -9.92, 16.52], [-4.82, -8.76, 16.76], [-2.76, -7.17, 18.27], [-8.7, -12.48, 18.51], [-4.78, -11.11, 19.07], [-3.8, -8.54, 19.65], [-7.02, -9.57, 19.7], [-5.59, -6.57, 19.95], [-6.03, -10.87, 20.91], [-3.28, -7.37, 21.07], [-4.74, -9.49, 21.17], [-6.56, -7.16, 22.26], [-4.62, -11.79, 22.34], [-6.9, -9.96, 22.46], [-2.87, -7.72, 23.71], [-7.53, -12.33, 23.94], [-8.0, -10.48, 23.95], [-4.96, -8.19, 24.98], [-6.46, -10.28, 25.16], [-3.72, -6.71, 25.25], [-4.14, -10.84, 26.3], [-7.56, -8.04, 26.46], [-5.91, -8.99, 26.5], [-5.06, -6.55, 26.95], [-8.2, -11.7, 27.8], [-6.82, -10.71, 28.16], [-1.32, -5.12, 50.03], [-3.39, -12.6, 49.36], [-8.63, -12.64, 49.41], [-1.18, -11.47, 50.5], [-3.84, -1.96, 47.86], [-6.2, -3.72, 48.06], [-1.39, -3.39, 47.83], [-8.55, -1.99, 47.81], [-1.38, -11.61, 45.65], [-8.66, -0.18, 45.63], [-8.63, -6.69, 45.62], [-1.39, -5.14, 45.59], [-8.64, -1.9, 43.42], [-1.41, -3.41, 43.38], [-6.24, -3.46, 43.39], [-3.84, -1.92, 43.36], [-1.41, -5.15, 41.18], [-8.63, -6.64, 41.16], [-8.67, -0.23, 41.14], [-1.36, -11.6, 41.12], [-3.82, -1.9, 38.95], [-6.23, -3.41, 38.91], [-1.42, -3.46, 38.92], [-8.66, -1.92, 38.88], [-1.38, -11.61, 36.71], [-8.66, -0.18, 36.69], [-8.63, -6.69, 36.67], [-1.39, -5.14, 36.65], [-8.64, -1.9, 34.48], [-1.41, -3.41, 34.44], [-6.24, -3.46, 34.45], [-3.84, -1.92, 34.41], [-1.43, -5.15, 32.21], [-8.71, -6.69, 32.18], [-8.63, -0.15, 32.26], [-1.4, -11.66, 32.22], [-3.3, -1.58, 29.81], [-5.46, -2.96, 30.7], [-1.06, -3.15, 30.24], [-8.2, -1.9, 30.14], [-6.11, -11.58, 50.03], [-8.25, -6.14, 49.36], [-3.85, -6.18, 49.41], [-6.04, -5.01, 50.5], [-8.63, -8.42, 47.86], [-1.34, -10.18, 48.06], [-6.17, -9.85, 47.83], [-3.7, -8.45, 47.81], [-6.23, -5.15, 45.65], [-3.81, -6.64, 45.63], [-3.85, -0.23, 45.62], [-6.18, -11.6, 45.59], [-3.79, -8.37, 43.42], [-6.2, -9.87, 43.38], [-1.39, -9.92, 43.39], [-8.63, -8.38, 43.36], [-6.2, -11.61, 41.18], [-3.84, -0.18, 41.16], [-3.81, -6.69, 41.14], [-6.21, -5.14, 41.12], [-8.61, -8.37, 38.95], [-1.38, -9.87, 38.91], [-6.21, -9.92, 38.92], [-3.81, -8.38, 38.88], [-6.23, -5.15, 36.71], [-3.81, -6.64, 36.69], [-3.85, -0.23, 36.67], [-6.18, -11.6, 36.65], [-3.79, -8.37, 34.48], [-6.2, -9.87, 34.44], [-1.39, -9.92, 34.45], [-8.63, -8.38, 34.41], [-6.17, -11.57, 32.22], [-3.96, -0.3, 32.15], [-3.86, -6.71, 32.17], [-6.25, -5.15, 32.17], [-8.83, -8.16, 29.87], [-1.52, -9.55, 30.43], [-6.58, -9.68, 30.19], [-4.05, -8.35, 29.9]], "relaxed_positions_A": [[-5.4, -5.48, 7.1], [-4.16, -4.33, 7.37], [-5.05, -2.97, 7.93], [-4.06, -0.38, 8.46], [-2.46, -1.42, 8.5], [-3.39, -4.89, 8.77], [-1.47, -2.7, 9.75], [-5.91, -5.66, 9.89], [-5.01, -1.3, 10.01], [-4.37, -5.46, 11.1], [-4.86, -3.61, 11.15], [-2.33, -1.75, 11.32], [-5.5, -5.98, 12.57], [-2.96, -4.15, 12.69], [-3.46, -2.32, 12.77], [-2.84, -6.44, 13.86], [-1.92, -2.11, 13.96], [-6.37, -5.07, 14.13], [-4.43, -2.9, 15.08], [-5.38, -6.37, 15.33], [-1.41, -0.93, 15.38], [-2.8, -4.83, 15.97], [-3.7, -3.46, 16.52], [-2.45, -2.3, 16.76], [-0.38, -0.71, 18.27], [-6.33, -6.02, 18.51], [-2.41, -4.64, 19.07], [-1.42, -2.08, 19.65], [-4.65, -3.1, 19.7], [-3.22, -0.11, 19.95], [-3.65, -4.4, 20.91], [-0.91, -0.91, 21.07], [-2.37, -3.03, 21.17], [-4.19, -0.69, 22.26], [-2.25, -5.32, 22.34], [-4.52, -3.5, 22.46], [-0.48, -1.25, 23.71], [-5.17, -5.88, 23.86], [-5.65, -4.03, 23.92], [-2.63, -1.71, 25.0], [-4.13, -3.82, 25.09], [-1.39, -0.28, 25.26], [-1.89, -4.66, 26.22], [-5.22, -1.69, 26.51], [-3.58, -2.67, 26.57], [-2.68, -12.93, 26.91], [-5.87, -5.19, 27.65], [-4.53, -4.17, 27.84], [-2.95, -11.94, 7.1], [-1.72, -10.79, 7.37], [-2.6, -9.43, 7.93], [-1.61, -6.84, 8.46], [-0.02, -7.88, 8.5], [-0.95, -11.35, 8.77], [-8.67, -9.16, 9.75], [-3.47, -12.12, 9.89], [-2.57, -7.76, 10.01], [-1.92, -11.92, 11.1], [-2.41, -10.07, 11.15], [-9.53, -8.21, 11.32], [-3.06, -12.44, 12.57], [-0.51, -10.61, 12.69], [-1.02, -8.78, 12.77], [-0.39, -12.91, 13.86], [-9.12, -8.57, 13.96], [-3.93, -11.53, 14.13], [-1.99, -9.36, 15.08], [-2.93, -12.83, 15.33], [-8.6, -7.39, 15.38], [-0.35, -11.29, 15.97], [-1.25, -9.92, 16.52], [-0.0, -8.76, 16.76], [-7.58, -7.17, 18.27], [-3.88, -12.48, 18.51], [0.04, -11.11, 19.07], [-8.62, -8.54, 19.65], [-2.2, -9.57, 19.7], [-0.77, -6.57, 19.95], [-1.21, -10.87, 20.91], [-8.1, -7.37, 21.07], [-9.56, -9.49, 21.17], [-1.74, -7.16, 22.26], [-9.44, -11.79, 22.34], [-2.08, -9.96, 22.46], [-7.69, -7.72, 23.7], [-2.71, -12.31, 23.88], [-3.17, -10.46, 23.94], [-0.21, -8.12, 25.0], [-1.62, -10.25, 25.11], [-8.55, -6.75, 25.25], [-8.88, -10.98, 26.42], [-2.7, -8.02, 26.5], [-1.1, -9.06, 26.55], [-0.09, -6.42, 27.06], [-3.38, -11.55, 27.65], [-2.01, -10.55, 27.88], [-0.58, -5.48, 7.1], [-8.98, -4.33, 7.37], [-0.23, -2.97, 7.93], [-8.88, -0.38, 8.46], [-7.28, -1.42, 8.5], [-8.21, -4.89, 8.77], [-6.29, -2.7, 9.75], [-1.09, -5.66, 9.89], [-0.19, -1.3, 10.01], [-9.19, -5.46, 11.1], [-0.04, -3.61, 11.15], [-7.15, -1.75, 11.32], [-0.68, -5.98, 12.57], [-7.78, -4.15, 12.69], [-8.28, -2.32, 12.77], [-7.66, -6.44, 13.86], [-6.74, -2.11, 13.96], [-1.55, -5.07, 14.13], [-9.25, -2.9, 15.08], [-0.56, -6.37, 15.33], [-6.23, -0.93, 15.38], [-7.62, -4.83, 15.97], [-8.52, -3.46, 16.52], [-7.27, -2.3, 16.76], [-5.2, -0.71, 18.27], [-1.51, -6.02, 18.51], [-7.23, -4.64, 19.07], [-6.24, -2.08, 19.65], [-9.47, -3.1, 19.7], [-8.04, -0.11, 19.95], [-8.47, -4.4, 20.91], [-5.73, -0.91, 21.07], [-7.19, -3.03, 21.17], [-9.01, -0.69, 22.26], [-7.07, -5.32, 22.34], [-9.34, -3.5, 22.46], [-5.33, -1.24, 23.72], [-0.32, -5.84, 23.84], [-0.85, -4.01, 23.91], [-7.46, -1.73, 25.07], [-9.01, -3.79, 25.18], [-6.14, -0.33, 25.33], [-6.69, -4.53, 26.32], [-0.4, -1.55, 26.54], [-8.45, -2.55, 26.55], [-7.46, -0.14, 27.07], [-1.31, -5.36, 27.65], [-0.42, -4.07, 28.32], [-7.77, -11.94, 7.1], [-6.54, -10.79, 7.37], [-7.42, -9.43, 7.93], [-6.43, -6.84, 8.46], [-4.84, -7.88, 8.5], [-5.77, -11.35, 8.77], [-3.85, -9.16, 9.75], [-8.29, -12.12, 9.89], [-7.39, -7.76, 10.01], [-6.74, -11.92, 11.1], [-7.23, -10.07, 11.15], [-4.71, -8.21, 11.32], [-7.88, -12.44, 12.57], [-5.33, -10.61, 12.69], [-5.84, -8.78, 12.77], [-5.21, -12.91, 13.86], [-4.3, -8.57, 13.96], [-8.75, -11.53, 14.13], [-6.81, -9.36, 15.08], [-7.75, -12.83, 15.33], [-3.78, -7.39, 15.38], [-5.17, -11.29, 15.97], [-6.07, -9.92, 16.52], [-4.82, -8.76, 16.76], [-2.76, -7.17, 18.27], [-8.7, -12.48, 18.51], [-4.78, -11.11, 19.07], [-3.8, -8.54, 19.65], [-7.02, -9.57, 19.7], [-5.59, -6.57, 19.95], [-6.03, -10.87, 20.91], [-3.28, -7.37, 21.07], [-4.74, -9.49, 21.17], [-6.56, -7.16, 22.26], [-4.62, -11.79, 22.34], [-6.9, -9.96, 22.46], [-2.87, -7.71, 23.7], [-7.5, -12.34, 23.9], [-7.98, -10.5, 23.95], [-4.96, -8.22, 24.98], [-6.44, -10.3, 25.14], [-3.73, -6.75, 25.26], [-4.15, -10.85, 26.3], [-7.58, -8.12, 26.41], [-5.92, -9.03, 26.5], [-5.13, -6.58, 26.92], [-8.18, -11.69, 27.78], [-6.8, -10.7, 28.11], [-1.29, -5.12, 50.03], [-3.36, -12.6, 49.35], [-8.6, -12.65, 49.4], [-1.15, -11.47, 50.49], [-3.81, -1.96, 47.85], [-6.17, -3.72, 48.05], [-1.36, -3.4, 47.82], [-8.53, -2.0, 47.8], [-1.35, -11.62, 45.64], [-8.63, -0.19, 45.62], [-8.6, -6.7, 45.61], [-1.36, -5.14, 45.58], [-8.61, -1.91, 43.41], [-1.38, -3.42, 43.37], [-6.21, -3.47, 43.38], [-3.81, -1.93, 43.35], [-1.38, -5.16, 41.17], [-8.6, -6.65, 41.15], [-8.64, -0.24, 41.14], [-1.33, -11.6, 41.11], [-3.79, -1.91, 38.94], [-6.2, -3.42, 38.9], [-1.39, -3.47, 38.91], [-8.63, -1.93, 38.88], [-1.35, -11.62, 36.7], [-8.63, -0.19, 36.68], [-8.6, -6.7, 36.67], [-1.36, -5.14, 36.64], [-8.61, -1.91, 34.47], [-1.38, -3.42, 34.43], [-6.21, -3.47, 34.44], [-3.81, -1.93, 34.4], [-1.38, -5.18, 32.2], [-8.64, -6.73, 32.16], [-8.61, -0.13, 32.28], [-1.37, -11.64, 32.19], [-3.38, -1.66, 29.83], [-5.62, -2.89, 30.73], [-1.09, -3.16, 30.26], [-8.25, -1.86, 30.11], [-6.08, -11.58, 50.03], [-8.22, -6.14, 49.35], [-3.82, -6.19, 49.4], [-6.01, -5.01, 50.49], [-8.6, -8.42, 47.85], [-1.31, -10.18, 48.05], [-6.14, -9.86, 47.82], [-3.67, -8.46, 47.8], [-6.2, -5.16, 45.64], [-3.78, -6.65, 45.62], [-3.82, -0.24, 45.61], [-6.15, -11.6, 45.58], [-3.76, -8.37, 43.41], [-6.17, -9.88, 43.37], [-1.36, -9.93, 43.38], [-8.6, -8.39, 43.35], [-6.17, -11.62, 41.17], [-3.81, -0.19, 41.15], [-3.78, -6.7, 41.14], [-6.18, -5.14, 41.11], [-8.58, -8.37, 38.94], [-1.35, -9.88, 38.9], [-6.18, -9.93, 38.91], [-3.78, -8.39, 38.88], [-6.2, -5.16, 36.7], [-3.78, -6.65, 36.68], [-3.82, -0.24, 36.67], [-6.15, -11.6, 36.64], [-3.76, -8.37, 34.47], [-6.17, -9.88, 34.43], [-1.36, -9.93, 34.44], [-8.6, -8.39, 34.4], [-6.12, -11.59, 32.2], [-3.87, -0.28, 32.17], [-3.82, -6.7, 32.18], [-6.22, -5.16, 32.16], [-8.76, -8.15, 29.8], [-1.43, -9.5, 30.41], [-6.53, -9.65, 30.24], [-3.99, -8.35, 29.91]], "largest_force_eV_per_A": 0.059}, "run_times": ["structure search with the learned potential PET-MAD and D3 (272 atoms): 1,151 s on 16 vCPUs (AMD EPYC).", "r²SCAN+rVV10 potentials and edges of a bulk crystal in our DFT code, 2 runs (8 to 24 atoms): 6 to 10 s each on 16 vCPUs (AMD EPYC).", "HSE06 band edges of a bulk crystal in our DFT code, 2 runs (8 to 24 atoms): 16 to 25 s each on 16 vCPUs (AMD EPYC).", "r²SCAN+rVV10 relaxation of a slab in our DFT code, 3 runs (80 to 272 atoms): 292 to 2,106 s each on 16 vCPUs (AMD EPYC, Intel Xeon).", "r²SCAN+rVV10 single point of a slab in our DFT code, 3 runs (80 to 272 atoms): 101 to 412 s each on 16 vCPUs (Intel Xeon)."]}